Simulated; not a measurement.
{"material": "P4/mmm NbIr(110) on P-4m2 CdZnTe₂(001) [zincblende (100)]", "family": "metals on semiconductors and insulators", "design": {"substrate": "CdZnTe2", "film": "NbIr", "fit": 1}, "method": "One abrupt interface between two stoichiometric slabs in vacuum, at 0 K, with the film strained to the substrate. Indices are on the axes of each space group's standard setting. Each crystal was relaxed beforehand in r²SCAN+rVV10 in VASP. The learned potential PET-MAD ranked its faces and endings, and with D3 chose the arrangement, and but for magnetic metals and some other magnets set the film's thinning and inner displacements and each slab's far face, which DFT holds as they are. r²SCAN+rVV10 in our DFT code (PAW, 480 eV, dipole correction) relaxed up to 6 Å on each side of the interface, and the same atoms of each slab alone, for up to three pairs of endings. The values are those of the pair with the highest work of separation less the cost of its two cuts, which is the potential's less what the bare slabs gain in DFT. Band edges are those of the unstrained bulk crystals in HSE06, plus any spin–orbit shift from r²SCAN in VASP, lined up by the atoms' potentials in each slab's middle, and followed to the interface along any field there.", "check_against_measurements": {"summary": "The barriers were compared with published measurements on 249 pairs, whatever face was measured and with a pair's two barriers related by its measured gap, and were 0.45 eV off for electrons and 0.53 for holes (root mean square), with the largest misses on wide gaps. Their differences between two substrates under one metal beat predicting none, though for electrons only narrowly without the gaps of over 5 eV, but those between two metals on one substrate didn't: they were 0.44 eV off against 0.38, though 70% of those measured at 0.2 eV or more had the right sign. The works were compared with those of 62 pairs, mostly from liquid drops on ceramics or glass and then raised by 28% (the median by which the solid metals' calculated surface energies exceed their liquids' measured surface tensions), and were 0.76 J/m² too high on average, most of all on nitrides, SiC and diamond, and their differences were worse than predicting none (1.04 against 0.54 J/m²). The dipole is unchecked. Where two metals' barriers were calculated to differ by 0.65 eV or more, the measured difference was typically a third of that, so a ranking of metals is the calculation's, and may not hold in real contacts. The 25 electron barriers that were calculated at 0.6 eV or less, with 1.5 eV or more for holes, were 0.5 eV too low on average. About a fifth of the library was added after this comparison: most of its magnets, ordered alloys and semimetals, every crystal of over 24 atoms, and those with Pr, Nd or a noble gas. Eleven electron barriers with those metals, seven of them Cr's, were then 0.77 eV off, or 0.43 without Cr on BN, which was 2.2 eV too low. Three more were stopped unfinished.", "properties": {"electron barrier": {"bar": "missed, with an error in a change of substrate of 0.63 eV, against a bar of 0.40 and 1.31 for predicting no change", "least_change_taken_as_resolved": "0.65 eV"}, "hole barrier": {"bar": "missed, with an error in a change of substrate of 0.80 eV, against a bar of 0.40 and 1.71 for predicting no change", "least_change_taken_as_resolved": "0.8 eV"}}, "failed": {"a barrier's change between two metals on one substrate": "an error of 0.44 eV, against a bar of 0.40 and 0.38 for predicting no change", "work of separation": "an error in a change of 1.04 J/m², against a bar of 0.45 and 0.54 for predicting no change"}}, "warnings": ["Under this face, CdZnTe₂'s ordered cell has planes with unlike shares of Cd and Zn, where a random alloy's are alike. So its bare levels and the values belong to this ordering and ending, and needn't be the alloy's.", "CdZnTe₂ is a small ordered cell, which stands for a crystal whose mixed atoms are usually disordered. Its gap and band edges may differ from a random one's by a few tenths of an eV.", "Nothing tests how far the two crystals would react in time, or whether this interface could be grown. Other faces, endings or oxygen contents can give very different values."], "caution": "Some of these results are doubtful; see the notes after them.", "substrate": {"formula": "CdZnTe2", "space_group": "P-4m2", "lattice_lengths_A": [4.431, 4.431, 6.381], "face": "(001)", "cells_in_the_ending": 2, "outer_planes_before_relaxing": "Zn, Te₂ at 1.5 Å", "on_the_relaxed_bare_face": "each element's outermost atom lies at a depth of 0.0 Å for Zn, 0.0 Å for Te and 1.8 Å for Cd", "hse06_gap_eV": 1.53, "r2scan_rvv10_gap_without_spin_orbit_coupling_eV": 1.36, "spin_orbit_coupling_included": true, "bare_ionisation_energy_eV": 5.2, "bare_electron_affinity_eV": 3.67}, "film": {"formula": "NbIr", "space_group": "P4/mmm", "lattice_lengths_A": [2.853, 2.853, 3.857], "face": "(110)", "cells_in_the_ending": 1, "outer_planes_before_relaxing": "NbIr, NbIr at 2.0 Å", "on_the_relaxed_bare_face": "each element's outermost atom lies at a depth of 0.0 Å for Nb and 0.1 Å for Ir", "note": "The lattice lengths are the unstrained crystal's, and the bare levels the strained film's.", "bare_work_function_eV": 4.69}, "fit": "5 cells of NbIr(110) on 4 of CdZnTe₂(001), with [1-1-2] along [010], in 78.5 Å² and 124 atoms; the film is strained by +2.7% and −1.8% in the plane and −0.4% along its normal", "values": {"electron_barrier_eV": 1.08, "hole_barrier_eV": 0.45, "work_of_separation_J_per_m2": 2.14, "shortest_distance_across_A": 2.54, "interface_dipole_eV": -0.06}, "standard_errors": {}, "definitions": {"electron_barrier_eV": "The substrate's conduction edge less the Fermi level.", "hole_barrier_eV": "The Fermi level less the substrate's valence edge.", "work_of_separation_J_per_m2": "The energy to part the interface into two relaxed slabs, with the film still strained.", "shortest_distance_across_A": "The shortest distance between an atom of the substrate and one of the film.", "interface_dipole_eV": "How far joining raises the film's levels against the substrate's, from where a common vacuum level puts them."}, "search": ["the learned potential PET-MAD, with D3's dispersion, relaxed 32 placings, and has a work of separation of 2.11 J/m² for this one", "CdZnTe₂(001) is made neutral by a partly filled outer plane, and ends, before relaxing and in 2 cells of its face, in Zn, Te₂ at 1.5 Å", "NbIr ends, before relaxing and in one cell of its face, in NbIr, NbIr at 2.0 Å", "CdZnTe₂'s indices are on its ordered cell's axes, and its (001) is the (100) face of its parent zincblende", "NbIr's (110) is (100) on the fcc-like axes that are often used for it"], "other_endings": [], "bonding": "shortest distance across 2.54 Å (Ir–Zn, the film's atom first); contacts within 1.17 times their covalent radii and 0.7 Å of both atoms' shortest: Ir–Zn 5.1 per nm² at 2.54–2.73 Å, Ir–Te 7.6 per nm² at 2.61–2.72 Å, Nb–Zn 5.1 per nm² at 2.75–2.83 Å, Nb–Te 7.6 per nm² at 2.77–2.90 Å, Ir–Cd 1.3 per nm² at 2.84 Å, Nb–Cd 2.5 per nm² at 3.11–3.16 Å", "structure": {"cell_A": [[0.0, 8.861, 0.0], [-8.861, 0.0, 0.0], [0.0, 0.0, 48.0]], "symbols": "Zn Te Te Cd Cd Te Te Zn Zn Te Te Cd Cd Te Te Zn Zn Te Te Cd Cd Te Te Zn Zn Te Te Cd Cd Te Te Zn Zn Te Te Cd Cd Te Te Zn Zn Te Te Cd Cd Te Te Zn Zn Te Te Cd Cd Te Te Zn Zn Te Te Cd Cd Te Te Zn Nb Ir Nb Ir Nb Ir Nb Ir Nb Ir Nb Ir Nb Ir Nb Ir Nb Ir Nb Ir Nb Ir Nb Ir Nb Ir Nb Ir Nb Ir Nb Ir Nb Ir Nb Ir Nb Ir Nb Ir Nb Ir Nb Ir Nb Ir Nb Ir Nb Ir Nb Ir Nb Ir Nb Ir Nb Ir Nb Ir", "substrate_atoms": 64, "positions_from_the_learned_potential_A": [[-6.64, 2.22, 6.71], [-6.64, 4.67, 6.72], [-2.21, 4.21, 6.71], [-8.85, 8.86, 8.49], [-8.85, 4.43, 8.5], [-0.01, 6.64, 10.24], [-8.85, 2.21, 10.24], [-6.65, 2.22, 11.69], [-6.65, 6.65, 11.69], [-6.65, 4.43, 13.15], [-2.22, 4.43, 13.15], [0.0, 0.0, 14.88], [0.0, 4.43, 14.88], [0.0, 6.65, 16.61], [0.0, 2.22, 16.61], [-6.65, 2.22, 18.07], [-6.65, 6.65, 18.07], [-6.65, 4.43, 19.53], [-2.22, 4.43, 19.53], [0.0, 0.0, 21.26], [0.0, 4.43, 21.26], [0.0, 6.65, 22.99], [0.0, 2.22, 22.99], [-6.65, 2.22, 24.45], [-6.65, 6.65, 24.45], [-6.95, 4.42, 25.85], [-2.12, 4.42, 26.05], [-8.84, 0.23, 27.7], [-1.21, 4.29, 28.74], [-7.92, 6.58, 28.86], [-7.09, 2.7, 29.31], [-5.22, 6.26, 29.24], [-2.21, 6.65, 6.71], [-2.21, 0.24, 6.72], [-6.64, 8.64, 6.71], [-4.42, 4.43, 8.49], [-4.42, 8.86, 8.5], [-4.44, 2.21, 10.24], [-4.42, 6.64, 10.24], [-2.22, 6.65, 11.69], [-2.22, 2.22, 11.69], [-2.22, 0.0, 13.15], [-6.65, 0.0, 13.15], [-4.43, 4.43, 14.88], [-4.43, 0.0, 14.88], [-4.43, 2.22, 16.61], [-4.43, 6.65, 16.61], [-2.22, 6.65, 18.07], [-2.22, 2.22, 18.07], [-2.22, 0.0, 19.53], [-6.65, 0.0, 19.53], [-4.43, 4.43, 21.26], [-4.43, 0.0, 21.26], [-4.43, 2.22, 22.99], [-4.43, 6.65, 22.99], [-2.22, 6.65, 24.45], [-2.22, 2.22, 24.45], [-2.22, 8.83, 25.9], [-6.73, 0.03, 25.84], [-4.62, 4.58, 27.31], [-4.57, 8.13, 27.41], [-3.88, 1.91, 28.85], [-2.51, 7.17, 29.43], [-1.18, 1.61, 29.5], [-7.93, 5.35, 41.29], [-8.82, 8.01, 41.23], [-0.85, 6.24, 39.27], [-7.05, 7.13, 39.31], [-7.94, 5.36, 37.27], [-8.82, 8.01, 37.26], [-0.81, 6.22, 35.25], [-7.03, 7.13, 35.25], [-7.89, 5.31, 33.25], [-8.8, 7.95, 33.21], [-0.64, 6.11, 31.22], [-6.92, 7.13, 31.25], [-4.39, 3.58, 41.29], [-5.28, 6.24, 41.23], [-6.16, 4.47, 39.27], [-3.5, 5.36, 39.31], [-4.39, 3.58, 37.27], [-5.27, 6.24, 37.26], [-6.18, 4.47, 35.23], [-3.49, 5.37, 35.25], [-4.46, 3.62, 33.28], [-5.24, 6.31, 33.21], [-6.14, 4.57, 31.24], [-3.53, 5.43, 31.2], [-0.84, 1.8, 41.29], [-1.73, 4.47, 41.23], [-2.62, 2.69, 39.27], [-8.82, 3.58, 39.31], [-0.85, 1.81, 37.27], [-1.73, 4.47, 37.26], [-2.63, 2.71, 35.23], [-8.83, 3.55, 35.24], [-0.84, 1.79, 33.22], [-1.72, 4.48, 33.18], [-2.77, 2.95, 31.26], [-0.04, 3.44, 31.16], [-6.16, 0.03, 41.29], [-7.05, 2.7, 41.23], [-7.93, 0.92, 39.27], [-5.27, 1.81, 39.31], [-6.16, 0.04, 37.27], [-7.05, 2.7, 37.26], [-7.93, 0.91, 35.25], [-5.29, 1.83, 35.26], [-6.17, 0.09, 33.27], [-7.1, 2.65, 33.14], [-7.99, 0.64, 31.11], [-5.33, 1.88, 31.18], [-2.62, 7.12, 41.29], [-3.5, 0.92, 41.23], [-4.39, 8.01, 39.27], [-1.73, 0.04, 39.31], [-2.62, 7.13, 37.27], [-3.5, 0.93, 37.26], [-4.39, 8.05, 35.25], [-1.73, 0.03, 35.22], [-2.64, 7.1, 33.25], [-3.51, 0.98, 33.17], [-4.49, 8.32, 31.13], [-1.74, 8.8, 31.35]], "relaxed_positions_A": [[-6.64, 2.22, 6.71], [-6.64, 4.67, 6.72], [-2.21, 4.21, 6.71], [-8.85, 8.86, 8.49], [-8.85, 4.43, 8.5], [-0.01, 6.64, 10.24], [-8.85, 2.21, 10.24], [-6.65, 2.22, 11.69], [-6.65, 6.65, 11.69], [-6.65, 4.43, 13.15], [-2.22, 4.43, 13.15], [0.0, 0.0, 14.88], [0.0, 4.43, 14.88], [0.0, 6.65, 16.61], [0.0, 2.22, 16.61], [-6.65, 2.22, 18.07], [-6.65, 6.65, 18.07], [-6.65, 4.43, 19.53], [-2.22, 4.43, 19.53], [0.0, 0.0, 21.26], [0.0, 4.43, 21.26], [0.0, 6.65, 22.99], [0.0, 2.22, 22.99], [-6.65, 2.22, 24.45], [-6.65, 6.65, 24.45], [-6.95, 4.41, 25.86], [-2.11, 4.43, 26.08], [-8.87, 0.18, 27.61], [-1.33, 4.33, 28.85], [-7.91, 6.62, 28.93], [-7.09, 2.7, 29.35], [-5.22, 6.25, 29.37], [-2.21, 6.65, 6.71], [-2.21, 0.24, 6.72], [-6.64, 8.64, 6.71], [-4.42, 4.43, 8.49], [-4.42, 8.86, 8.5], [-4.44, 2.21, 10.24], [-4.42, 6.64, 10.24], [-2.22, 6.65, 11.69], [-2.22, 2.22, 11.69], [-2.22, 0.0, 13.15], [-6.65, 0.0, 13.15], [-4.43, 4.43, 14.88], [-4.43, 0.0, 14.88], [-4.43, 2.22, 16.61], [-4.43, 6.65, 16.61], [-2.22, 6.65, 18.07], [-2.22, 2.22, 18.07], [-2.22, 0.0, 19.53], [-6.65, 0.0, 19.53], [-4.43, 4.43, 21.26], [-4.43, 0.0, 21.26], [-4.43, 2.22, 22.99], [-4.43, 6.65, 22.99], [-2.22, 6.65, 24.45], [-2.22, 2.22, 24.45], [-2.28, 8.84, 25.89], [-6.7, 0.03, 25.84], [-4.63, 4.58, 27.38], [-4.6, 8.14, 27.51], [-3.91, 1.86, 28.96], [-2.47, 7.2, 29.49], [-1.09, 1.6, 29.53], [-7.93, 5.35, 41.32], [-8.82, 8.01, 41.26], [-0.85, 6.24, 39.3], [-7.05, 7.13, 39.34], [-7.94, 5.35, 37.3], [-8.82, 8.01, 37.29], [-0.83, 6.23, 35.27], [-7.05, 7.11, 35.28], [-7.93, 5.31, 33.31], [-8.81, 7.98, 33.25], [-0.66, 6.14, 31.29], [-6.94, 7.12, 31.3], [-4.39, 3.58, 41.32], [-5.28, 6.24, 41.26], [-6.16, 4.47, 39.3], [-3.5, 5.35, 39.34], [-4.39, 3.58, 37.3], [-5.28, 6.24, 37.29], [-6.16, 4.47, 35.25], [-3.5, 5.37, 35.28], [-4.43, 3.59, 33.31], [-5.24, 6.29, 33.24], [-6.15, 4.53, 31.33], [-3.53, 5.41, 31.24], [-0.84, 1.8, 41.32], [-1.73, 4.47, 41.26], [-2.62, 2.69, 39.3], [-8.82, 3.58, 39.34], [-0.85, 1.81, 37.3], [-1.73, 4.47, 37.29], [-2.64, 2.71, 35.27], [-8.83, 3.57, 35.28], [-0.83, 1.81, 33.31], [-1.73, 4.47, 33.23], [-2.74, 2.91, 31.3], [-0.03, 3.44, 31.22], [-6.16, 0.03, 41.32], [-7.05, 2.7, 41.26], [-7.94, 0.92, 39.3], [-5.28, 1.81, 39.34], [-6.16, 0.04, 37.3], [-7.05, 2.7, 37.29], [-7.92, 0.91, 35.3], [-5.28, 1.82, 35.28], [-6.17, 0.08, 33.32], [-7.09, 2.67, 33.2], [-7.92, 0.69, 31.21], [-5.34, 1.86, 31.25], [-2.62, 7.12, 41.32], [-3.5, 0.92, 41.26], [-4.39, 8.01, 39.3], [-1.73, 0.04, 39.34], [-2.62, 7.13, 37.3], [-3.5, 0.92, 37.29], [-4.4, 8.04, 35.28], [-1.74, 0.04, 35.26], [-2.63, 7.1, 33.3], [-3.5, 0.96, 33.22], [-4.45, 8.23, 31.24], [-1.72, 8.87, 31.4]], "largest_force_eV_per_A": 0.037}, "notes_on_the_results": {"known_limit": "Against measurements of liquid metals on crystals with a gap, this method's works of separation did worse than predicting no change. They are those of ideal, clean faces, and can be many times the measured ones, above all on diamond, SiC and nitrides. ", "warnings": ["CdZnTe₂'s bare levels, and so the dipole, are those of its partly filled plane, and may be far from a real surface's. So may the line-up, where the crystals hardly bond.", "The joined cell has rearranged, moving an atom of Zn in CdZnTe₂ by 2.1 Å, and another search could end elsewhere.", "The crystals have begun to react or mix, and the values include that. These atoms have lost at least half of their shortest bonds to their own crystal, and are bonded to the other: 1 Te of CdZnTe₂ (from Cd to Ir).", "Alone, the slab of CdZnTe₂ has rearranged, moving an atom of Zn by 1.4 Å. Its bare levels are that slab's, and the work is measured against it."]}, "run_times": ["structure search with the learned potential PET-MAD and D3 (124 atoms): 487 s on 16 vCPUs (AMD EPYC).", "r²SCAN+rVV10 potentials and edges of a bulk crystal in our DFT code (4 atoms): 5 s on 16 vCPUs (AMD EPYC).", "HSE06 band edges of a bulk crystal in our DFT code (4 atoms): 8 s on 16 vCPUs (AMD EPYC).", "r²SCAN+rVV10 relaxation of a slab in our DFT code, 3 runs (60 to 124 atoms): 42 to 511 s each on 16 vCPUs (AMD EPYC, Intel Xeon).", "r²SCAN+rVV10 single point of a slab in our DFT code (124 atoms): 412 s on 60 vCPUs (Intel Xeon).", "r²SCAN+rVV10 single point of a slab in our DFT code, 2 runs (60 to 64 atoms): 37 to 89 s each on 16 vCPUs (AMD EPYC)."]}